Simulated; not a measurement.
{"material": "Fm-3m Al(110) on F-43m AlP(110)", "family": "metals on semiconductors and insulators", "design": {"substrate": "AlP", "film": "Al", "fit": 1}, "method": "One abrupt interface between two stoichiometric slabs in vacuum, at 0 K, with the film strained to the substrate. Indices are on the axes of each space group's standard setting. Each crystal was relaxed beforehand in r²SCAN+rVV10 in VASP. The learned potential PET-MAD ranked its faces and endings, and with D3 chose the arrangement, and but for magnetic metals and some other magnets set the film's thinning and inner displacements and each slab's far face, which DFT holds as they are. r²SCAN+rVV10 in our DFT code (PAW, 480 eV, dipole correction) relaxed up to 6 Å on each side of the interface, and the same atoms of each slab alone, for up to three pairs of endings. The values are those of the pair with the highest work of separation less the cost of its two cuts, which is the potential's less what the bare slabs gain in DFT. Band edges are those of the unstrained bulk crystals in HSE06, plus any spin–orbit shift from r²SCAN in VASP, lined up by the atoms' potentials in each slab's middle, and followed to the interface along any field there.", "check_against_measurements": {"summary": "The barriers were compared with published measurements on 249 pairs, whatever face was measured and with a pair's two barriers related by its measured gap, and were 0.45 eV off for electrons and 0.53 for holes (root mean square), with the largest misses on wide gaps. Their differences between two substrates under one metal beat predicting none, though for electrons only narrowly without the gaps of over 5 eV, but those between two metals on one substrate didn't: they were 0.44 eV off against 0.38, though 70% of those measured at 0.2 eV or more had the right sign. The works were compared with those of 62 pairs, mostly from liquid drops on ceramics or glass and then raised by 28% (the median by which the solid metals' calculated surface energies exceed their liquids' measured surface tensions), and were 0.76 J/m² too high on average, most of all on nitrides, SiC and diamond, and their differences were worse than predicting none (1.04 against 0.54 J/m²). The dipole is unchecked. Where two metals' barriers were calculated to differ by 0.65 eV or more, the measured difference was typically a third of that, so a ranking of metals is the calculation's, and may not hold in real contacts. The 25 electron barriers that were calculated at 0.6 eV or less, with 1.5 eV or more for holes, were 0.5 eV too low on average. About a fifth of the library was added after this comparison: most of its magnets, ordered alloys and semimetals, every crystal of over 24 atoms, and those with Pr, Nd or a noble gas. Eleven electron barriers with those metals, seven of them Cr's, were then 0.77 eV off, or 0.43 without Cr on BN, which was 2.2 eV too low. Three more were stopped unfinished.", "properties": {"electron barrier": {"bar": "missed, with an error in a change of substrate of 0.63 eV, against a bar of 0.40 and 1.31 for predicting no change", "least_change_taken_as_resolved": "0.65 eV"}, "hole barrier": {"bar": "missed, with an error in a change of substrate of 0.80 eV, against a bar of 0.40 and 1.71 for predicting no change", "least_change_taken_as_resolved": "0.8 eV"}}, "failed": {"a barrier's change between two metals on one substrate": "an error of 0.44 eV, against a bar of 0.40 and 0.38 for predicting no change", "work of separation": "an error in a change of 1.04 J/m², against a bar of 0.45 and 0.54 for predicting no change"}}, "known_limit": "Against measurements of liquid metals on crystals with a gap, this method's works of separation did worse than predicting no change. They are those of ideal, clean faces, and can be many times the measured ones, above all on diamond, SiC and nitrides. Our DFT code often warns that a k-mesh, which is shifted off Γ, lacks the crystal's symmetry. For 107 bulk crystals with that warning, the HSE06 gaps were within 0.1 eV of VASP's. Its effect on the slabs is untested.", "warnings": ["Nothing tests how far the two crystals would react in time, or whether this interface could be grown. Other faces, endings or oxygen contents can give very different values."], "substrate": {"formula": "AlP", "space_group": "F-43m", "lattice_lengths_A": [5.464, 5.464, 5.464], "face": "(110)", "cells_in_the_ending": 1, "outer_planes_before_relaxing": "AlP, AlP at 1.9 Å", "on_the_relaxed_bare_face": "each element's outermost atom lies at a depth of 0.0 Å for P and 0.6 Å for Al", "hse06_gap_eV": 2.27, "r2scan_rvv10_gap_without_spin_orbit_coupling_eV": 1.86, "spin_orbit_coupling_included": false, "bare_ionisation_energy_eV": 6.29, "bare_electron_affinity_eV": 4.02}, "film": {"formula": "Al", "space_group": "Fm-3m", "lattice_lengths_A": [3.978, 3.978, 3.978], "face": "(110)", "cells_in_the_ending": 1, "outer_planes_before_relaxing": "Al, Al at 1.4 Å, Al at 2.8 Å", "note": "The lattice lengths are the unstrained crystal's, and the bare levels the strained film's.", "bare_work_function_eV": 4.31}, "fit": "11 cells of Al(110) on 6 of AlP(110), with [3-3-2] along [1-1-1], in 126.6 Å² and 219 atoms; the film is strained by +1.4% and +1.4% in the plane and −0.9% along its normal", "values": {"electron_barrier_eV": 0.72, "hole_barrier_eV": 1.55, "work_of_separation_J_per_m2": 1.09, "shortest_distance_across_A": 2.34, "interface_dipole_eV": -0.43}, "standard_errors": {}, "definitions": {"electron_barrier_eV": "The substrate's conduction edge less the Fermi level.", "hole_barrier_eV": "The Fermi level less the substrate's valence edge.", "work_of_separation_J_per_m2": "The energy to part the interface into two relaxed slabs, with the film still strained.", "shortest_distance_across_A": "The shortest distance between an atom of the substrate and one of the film.", "interface_dipole_eV": "How far joining raises the film's levels against the substrate's, from where a common vacuum level puts them."}, "search": ["the learned potential PET-MAD, with D3's dispersion, relaxed 32 placings, and has a work of separation of 1.15 J/m² for this one", "AlP ends, before relaxing and in one cell of its face, in AlP, AlP at 1.9 Å"], "other_endings": [], "bonding": "shortest distance across 2.34 Å (Al–P, the film's atom first); contacts within 1.17 times their covalent radii and 0.7 Å of both atoms' shortest: Al–P 4.7 per nm² at 2.34–2.63 Å, Al–Al 3.9 per nm² at 2.53–2.67 Å", "structure": {"cell_A": [[7.727, 5.464, 0.0], [-7.727, 10.927, 0.0], [0.0, 0.0, 44.8]], "symbols": "Al P Al P Al P Al P Al P Al P Al P Al P Al P Al P Al P Al P Al P Al P Al P Al P Al P Al P Al P Al P Al P Al P Al P Al P Al P Al P Al P Al P Al P Al P Al P Al P Al P Al P Al P Al P Al P Al P Al P Al P Al P Al P Al P Al P Al P Al P Al P Al P Al P Al P Al P Al P Al P Al P Al P Al P Al P Al P Al P Al P Al Al Al Al Al Al Al Al Al Al Al Al Al Al Al Al Al Al Al Al Al Al Al Al Al Al Al Al Al Al Al Al Al Al Al Al Al Al Al Al Al Al Al Al Al Al Al Al Al Al Al Al Al Al Al Al Al Al Al Al Al Al Al Al Al Al Al Al Al Al Al Al Al Al Al Al Al Al Al Al Al Al Al Al Al Al Al Al Al Al Al Al Al Al Al Al Al Al Al", "substrate_atoms": 120, "positions_from_the_learned_potential_A": [[-1.94, 7.79, 7.64], [-3.87, 6.69, 7.03], [-3.86, 5.47, 9.05], [-1.93, 9.56, 9.15], [-1.93, 8.18, 11.08], [-3.86, 6.81, 11.04], [3.86, 10.93, 12.99], [-1.93, 9.56, 12.99], [-1.93, 8.2, 14.92], [-3.86, 6.83, 14.92], [3.86, 10.93, 16.85], [-1.93, 9.56, 16.85], [-1.93, 8.2, 18.79], [-3.86, 6.83, 18.79], [3.85, 10.9, 20.68], [-1.91, 9.59, 20.7], [-1.9, 8.18, 22.58], [-3.86, 6.9, 22.55], [-3.77, 5.47, 24.38], [-1.85, 9.51, 24.5], [-1.94, 13.25, 7.64], [-3.87, 12.15, 7.03], [-3.86, 10.93, 9.05], [5.79, 4.1, 9.15], [-1.93, 13.64, 11.08], [-3.86, 12.27, 11.04], [-3.86, 10.93, 12.99], [-1.93, 15.02, 12.99], [-1.93, 13.66, 14.92], [-3.86, 12.29, 14.92], [-3.86, 10.93, 16.85], [5.8, 4.1, 16.85], [-1.93, 13.66, 18.79], [-3.86, 12.29, 18.79], [-3.85, 10.93, 20.7], [-1.93, 15.0, 20.73], [-1.95, 13.65, 22.67], [-3.88, 12.29, 22.65], [-3.7, 10.99, 24.61], [5.72, 4.23, 24.49], [1.93, 2.33, 7.64], [-0.0, 1.22, 7.03], [-0.0, 0.0, 9.05], [1.93, 4.1, 9.15], [1.93, 2.72, 11.08], [0.0, 1.34, 11.04], [0.0, 0.0, 12.99], [1.93, 4.1, 12.99], [1.93, 2.73, 14.92], [0.0, 1.37, 14.92], [0.0, 0.0, 16.85], [1.93, 4.1, 16.85], [1.93, 2.73, 18.79], [-0.0, 1.37, 18.79], [-0.01, 16.37, 20.68], [1.93, 4.09, 20.71], [1.89, 2.69, 22.6], [-0.01, 1.34, 22.58], [-0.02, 0.08, 24.57], [1.81, 4.07, 24.47], [1.93, 7.79, 7.64], [-0.0, 6.69, 7.03], [-0.0, 5.47, 9.05], [1.93, 9.56, 9.15], [1.93, 8.18, 11.08], [0.0, 6.81, 11.04], [-0.0, 5.46, 12.99], [1.93, 9.56, 12.99], [1.93, 8.2, 14.92], [0.0, 6.83, 14.92], [-0.0, 5.46, 16.85], [1.93, 9.56, 16.85], [1.93, 8.2, 18.79], [0.0, 6.83, 18.79], [-0.0, 5.47, 20.74], [1.91, 9.56, 20.73], [1.95, 8.18, 22.66], [-0.02, 6.81, 22.73], [-0.15, 5.46, 24.74], [2.11, 9.48, 24.62], [1.93, 13.25, 7.64], [-0.0, 12.15, 7.03], [-0.0, 10.93, 9.05], [-5.8, 9.56, 9.15], [1.93, 13.64, 11.08], [0.0, 12.27, 11.04], [-0.0, 10.93, 12.99], [-5.8, 9.56, 12.99], [1.93, 13.66, 14.92], [-0.0, 12.29, 14.92], [-0.0, 10.93, 16.85], [-5.8, 9.56, 16.85], [1.93, 13.66, 18.79], [-0.0, 12.29, 18.79], [0.01, 10.95, 20.71], [-5.79, 9.58, 20.71], [-5.78, 8.25, 22.65], [0.03, 12.34, 22.66], [0.13, 10.8, 24.43], [-5.8, 9.55, 24.67], [5.79, 7.79, 7.64], [3.86, 6.69, 7.03], [3.86, 5.47, 9.05], [-1.93, 4.1, 9.15], [5.8, 8.18, 11.08], [3.86, 6.81, 11.04], [3.86, 5.46, 12.99], [-1.93, 4.1, 12.99], [5.8, 8.2, 14.92], [3.86, 6.83, 14.92], [3.86, 5.46, 16.85], [-1.93, 4.1, 16.85], [5.8, 8.2, 18.79], [3.86, 6.83, 18.79], [3.86, 5.44, 20.69], [-1.93, 4.1, 20.74], [5.78, 8.15, 22.64], [3.84, 6.82, 22.59], [3.69, 5.52, 24.54], [-2.0, 3.87, 24.68], [2.4, 6.5, 37.77], [-0.06, 6.25, 36.49], [-1.11, 8.5, 35.02], [-0.06, 6.26, 33.67], [2.4, 6.51, 32.25], [-0.05, 6.27, 30.84], [2.38, 6.52, 29.42], [-0.02, 6.23, 27.55], [2.56, 6.53, 26.7], [-1.12, 8.49, 37.77], [-3.57, 8.24, 36.49], [-4.62, 10.48, 35.02], [-3.57, 8.25, 33.67], [-1.11, 8.5, 32.25], [-3.55, 8.21, 30.86], [-1.08, 8.45, 29.47], [-3.62, 8.27, 28.08], [-1.26, 8.61, 26.65], [-3.22, 12.96, 37.77], [2.05, 1.78, 36.49], [1.0, 4.03, 35.02], [2.05, 1.79, 33.67], [-3.22, 12.97, 32.25], [2.04, 1.82, 30.89], [-3.24, 12.96, 29.52], [2.04, 1.74, 28.17], [-3.29, 12.83, 26.74], [0.99, 4.02, 37.77], [-1.47, 3.77, 36.49], [-2.52, 6.01, 35.02], [-1.46, 3.78, 33.67], [1.0, 4.03, 32.25], [-1.48, 3.8, 30.81], [0.96, 4.09, 29.47], [-1.42, 3.81, 27.92], [1.16, 3.79, 26.71], [-2.52, 6.01, 37.77], [2.75, 11.22, 36.49], [1.7, 13.46, 35.02], [2.75, 11.23, 33.67], [-2.52, 6.01, 32.25], [2.79, 11.21, 30.83], [-2.46, 6.01, 29.41], [2.78, 11.21, 28.02], [-2.61, 6.17, 26.66], [-4.63, 10.48, 37.77], [-7.09, 10.23, 36.49], [-0.41, 1.54, 35.02], [-7.08, 10.24, 33.67], [-4.62, 10.48, 32.25], [-7.1, 10.24, 30.89], [-4.63, 10.46, 29.62], [-7.13, 10.2, 28.14], [-4.7, 10.47, 26.98], [-0.41, 1.54, 37.77], [4.85, 6.75, 36.49], [3.81, 8.99, 35.02], [4.86, 6.76, 33.67], [-0.41, 1.54, 32.25], [4.83, 6.79, 30.83], [-0.41, 1.56, 29.5], [4.93, 6.78, 28.0], [-0.36, 1.49, 26.76], [3.8, 8.99, 37.77], [1.34, 8.74, 36.49], [0.29, 10.98, 35.02], [1.35, 8.75, 33.67], [3.81, 8.99, 32.25], [1.37, 8.73, 30.79], [3.82, 9.0, 29.37], [1.28, 8.73, 27.91], [3.84, 8.98, 26.45], [1.69, 13.46, 37.77], [-0.76, 13.21, 36.49], [5.91, 4.52, 35.02], [-0.76, 13.22, 33.67], [1.7, 13.47, 32.25], [-0.77, 13.21, 30.88], [1.69, 13.44, 29.51], [-0.82, 13.25, 28.13], [1.66, 13.54, 26.68], [5.91, 4.52, 37.77], [3.45, 4.27, 36.49], [2.4, 6.51, 35.02], [3.45, 4.28, 33.67], [5.91, 4.52, 32.25], [3.43, 4.29, 30.85], [5.87, 4.54, 29.56], [3.47, 4.25, 28.06], [5.87, 4.4, 26.82], [0.29, 10.97, 37.77], [-2.17, 10.72, 36.49], [-3.22, 12.97, 35.02], [-2.17, 10.73, 33.67], [0.29, 10.98, 32.25], [-2.15, 10.71, 30.88], [0.31, 10.97, 29.55], [-2.17, 10.73, 28.16], [0.3, 11.17, 26.92]], "relaxed_positions_A": [[-1.94, 7.79, 7.64], [-3.87, 6.69, 7.03], [-3.86, 5.47, 9.05], [-1.93, 9.56, 9.15], [-1.93, 8.18, 11.08], [-3.86, 6.81, 11.04], [3.86, 10.93, 12.99], [-1.93, 9.56, 12.99], [-1.93, 8.2, 14.92], [-3.86, 6.83, 14.92], [3.86, 10.93, 16.85], [-1.93, 9.56, 16.85], [-1.93, 8.2, 18.79], [-3.86, 6.83, 18.79], [3.85, 10.91, 20.7], [-1.9, 9.59, 20.7], [-1.88, 8.2, 22.59], [-3.85, 6.92, 22.55], [-3.75, 5.5, 24.37], [-1.83, 9.52, 24.52], [-1.94, 13.25, 7.64], [-3.87, 12.15, 7.03], [-3.86, 10.93, 9.05], [5.79, 4.1, 9.15], [-1.93, 13.64, 11.08], [-3.86, 12.27, 11.04], [-3.86, 10.93, 12.99], [-1.93, 15.02, 12.99], [-1.93, 13.66, 14.92], [-3.86, 12.29, 14.92], [-3.86, 10.93, 16.85], [5.8, 4.1, 16.85], [-1.93, 13.66, 18.79], [-3.86, 12.29, 18.79], [-3.85, 10.93, 20.71], [-1.93, 14.99, 20.73], [-1.94, 13.66, 22.7], [-3.87, 12.29, 22.66], [-3.68, 10.99, 24.61], [5.71, 4.26, 24.52], [1.93, 2.33, 7.64], [-0.0, 1.22, 7.03], [-0.0, 0.0, 9.05], [1.93, 4.1, 9.15], [1.93, 2.72, 11.08], [0.0, 1.34, 11.04], [0.0, 0.0, 12.99], [1.93, 4.1, 12.99], [1.93, 2.73, 14.92], [0.0, 1.37, 14.92], [0.0, 0.0, 16.85], [1.93, 4.1, 16.85], [1.93, 2.73, 18.79], [0.0, 1.37, 18.79], [-0.01, 16.36, 20.69], [1.92, 4.09, 20.71], [1.89, 2.69, 22.61], [-0.01, 1.33, 22.59], [-0.02, 0.1, 24.59], [1.8, 4.06, 24.49], [1.93, 7.79, 7.64], [-0.0, 6.69, 7.03], [-0.0, 5.47, 9.05], [1.93, 9.56, 9.15], [1.93, 8.18, 11.08], [0.0, 6.81, 11.04], [0.0, 5.46, 12.99], [1.93, 9.56, 12.99], [1.93, 8.2, 14.92], [0.0, 6.83, 14.92], [0.0, 5.46, 16.85], [1.93, 9.56, 16.85], [1.93, 8.2, 18.79], [0.0, 6.83, 18.79], [-0.0, 5.47, 20.76], [1.91, 9.56, 20.73], [1.96, 8.18, 22.67], [-0.0, 6.81, 22.74], [-0.16, 5.45, 24.73], [2.13, 9.52, 24.58], [1.93, 13.25, 7.64], [-0.0, 12.15, 7.03], [-0.0, 10.93, 9.05], [-5.8, 9.56, 9.15], [1.93, 13.64, 11.08], [0.0, 12.27, 11.04], [0.0, 10.93, 12.99], [-5.8, 9.56, 12.99], [1.93, 13.66, 14.92], [0.0, 12.29, 14.92], [0.0, 10.93, 16.85], [-5.8, 9.56, 16.85], [1.93, 13.66, 18.79], [0.0, 12.29, 18.79], [0.02, 10.96, 20.73], [-5.78, 9.57, 20.72], [-5.77, 8.26, 22.68], [0.04, 12.35, 22.68], [0.15, 10.82, 24.45], [-5.8, 9.57, 24.71], [5.79, 7.79, 7.64], [3.86, 6.69, 7.03], [3.86, 5.47, 9.05], [-1.93, 4.1, 9.15], [5.8, 8.18, 11.08], [3.86, 6.81, 11.04], [3.86, 5.46, 12.99], [-1.93, 4.1, 12.99], [5.8, 8.2, 14.92], [3.86, 6.83, 14.92], [3.86, 5.46, 16.85], [-1.93, 4.1, 16.85], [5.8, 8.2, 18.79], [3.86, 6.83, 18.79], [3.86, 5.43, 20.7], [-1.93, 4.1, 20.73], [5.78, 8.15, 22.64], [3.84, 6.8, 22.59], [3.67, 5.52, 24.56], [-2.02, 3.9, 24.64], [2.39, 6.5, 37.86], [-0.07, 6.25, 36.58], [-1.12, 8.49, 35.11], [-0.07, 6.26, 33.76], [2.39, 6.51, 32.34], [-0.06, 6.26, 30.91], [2.39, 6.52, 29.47], [-0.04, 6.24, 27.55], [2.57, 6.55, 26.73], [-1.12, 8.48, 37.86], [-3.58, 8.24, 36.58], [-4.63, 10.48, 35.11], [-3.58, 8.24, 33.76], [-1.12, 8.49, 32.34], [-3.56, 8.22, 30.94], [-1.08, 8.43, 29.49], [-3.62, 8.27, 28.14], [-1.26, 8.61, 26.67], [-3.23, 12.95, 37.86], [2.04, 1.78, 36.58], [0.99, 4.02, 35.11], [2.04, 1.79, 33.76], [-3.23, 12.96, 32.34], [2.04, 1.81, 30.97], [-3.25, 12.93, 29.58], [2.05, 1.76, 28.23], [-3.3, 12.81, 26.78], [0.98, 4.01, 37.86], [-1.47, 3.77, 36.58], [-2.52, 6.01, 35.11], [-1.47, 3.77, 33.76], [0.99, 4.02, 32.34], [-1.48, 3.8, 30.91], [0.96, 4.1, 29.51], [-1.43, 3.82, 28.01], [1.14, 3.82, 26.75], [-2.53, 6.0, 37.86], [2.74, 11.22, 36.58], [1.69, 13.46, 35.11], [2.74, 11.22, 33.76], [-2.52, 6.01, 32.34], [2.77, 11.2, 30.93], [-2.48, 6.01, 29.46], [2.75, 11.22, 28.1], [-2.65, 6.19, 26.69], [-4.64, 10.47, 37.86], [-7.09, 10.22, 36.58], [-0.42, 1.54, 35.11], [-7.09, 10.23, 33.76], [-4.63, 10.48, 32.34], [-7.1, 10.24, 30.98], [-4.63, 10.47, 29.68], [-7.14, 10.21, 28.21], [-4.71, 10.47, 27.02], [-0.42, 1.53, 37.86], [4.85, 6.75, 36.58], [3.8, 8.99, 35.11], [4.85, 6.75, 33.76], [-0.42, 1.54, 32.34], [4.84, 6.79, 30.91], [-0.41, 1.56, 29.56], [4.93, 6.78, 28.07], [-0.37, 1.5, 26.79], [3.79, 8.98, 37.86], [1.34, 8.73, 36.58], [0.29, 10.98, 35.11], [1.34, 8.74, 33.76], [3.8, 8.99, 32.34], [1.36, 8.73, 30.88], [3.81, 9.0, 29.43], [1.3, 8.74, 27.99], [3.83, 9.01, 26.44], [1.69, 13.45, 37.86], [-0.77, 13.2, 36.58], [5.91, 4.52, 35.11], [-0.77, 13.21, 33.76], [1.69, 13.46, 32.34], [-0.78, 13.21, 30.97], [1.68, 13.46, 29.58], [-0.81, 13.24, 28.19], [1.66, 13.54, 26.73], [5.9, 4.51, 37.86], [3.44, 4.26, 36.58], [2.39, 6.51, 35.11], [3.45, 4.27, 33.76], [5.91, 4.52, 32.34], [3.43, 4.29, 30.94], [5.86, 4.53, 29.61], [3.45, 4.27, 28.13], [5.85, 4.39, 26.85], [0.28, 10.97, 37.86], [-2.18, 10.72, 36.58], [-3.22, 12.96, 35.11], [-2.17, 10.73, 33.76], [0.29, 10.98, 32.34], [-2.16, 10.71, 30.97], [0.3, 10.98, 29.6], [-2.19, 10.71, 28.23], [0.29, 11.16, 26.95]], "largest_force_eV_per_A": 0.012}, "run_times": ["structure search with the learned potential PET-MAD and D3 (219 atoms): 439 s on 16 vCPUs (AMD EPYC).", "r²SCAN+rVV10 potentials and edges of a bulk crystal in our DFT code (2 atoms): 12 s on 16 vCPUs (AMD EPYC).", "HSE06 band edges of a bulk crystal in our DFT code (2 atoms): 4 s on 16 vCPUs (AMD EPYC).", "r²SCAN+rVV10 relaxation of a slab in our DFT code, 3 runs (99 to 219 atoms): 46 to 219 s each on 16 vCPUs (AMD EPYC, Intel Xeon).", "r²SCAN+rVV10 single point of a slab in our DFT code, 3 runs (99 to 219 atoms): 36 to 250 s each on 16 vCPUs (AMD EPYC)."]}